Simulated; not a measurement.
{"material": "amorphous Y₄₅Si₃₃Al₂₂ oxide", "family": "silicate, aluminate and oxynitride glasses", "design": {"Al": 22, "Mg": 0, "Sr": 0, "La": 0, "Y": 45, "Sc": 0, "Ta": 0, "Ti": 0, "nitrogen": 0}, "nominal_atomic_percent": {"Y": 16.89, "Si": 12.38, "Al": 8.26, "O": 62.48}, "method": "One small cell of this glass, which a learned potential quenched from the melt. r²SCAN in the DFT code relaxed the atoms without spin, in a cell whose volume the potential had set, and HSE06 was run on the result. A gap lies between a cell's highest filled and lowest empty levels at Γ, so tail and defect states count. The formation energy is from the elements' crystals and O₂ and N₂ molecules, with no correction. The quench is many orders of magnitude faster than any real melt's, and the glass has no hydrogen or pores, so a deposited film may be denser or lighter. This composition may crystallise or unmix when it is really melted.", "check_against_measurements": "None of these values has been checked against measurements.", "atoms_in_the_cell": {"Al": 6, "O": 50, "Si": 10, "Y": 14}, "shows_crystalline_order": false, "formation_energy_ev_per_atom": -3.374, "r2scan_gap_ev": 4.43, "hse06_gap_ev": 5.464, "relaxation": {"converged": true, "steps": 5, "energy_change_ev": -0.076, "largest_force_left_ev_per_angstrom": 0.044}, "structure_from_the_learned_potential": {"cubic_cell_side_angstrom": 10.206, "positions_angstrom": {"Al": [[5.197, 2.721, 10.198], [3.415, 4.032, 2.063], [0.549, 9.979, 6.422], [9.974, 7.504, 8.704], [7.77, 7.35, 1.215], [5.605, 5.288, 4.589]], "O": [[9.57, 0.559, 10.032], [7.498, 0.677, 3.749], [6.042, 7.627, 1.709], [9.348, 7.961, 0.119], [10.191, 5.75, 8.376], [5.231, 5.241, 6.367], [9.564, 8.862, 7.468], [4.031, 2.955, 6.95], [5.077, 10.123, 2.657], [1.404, 6.584, 2.662], [7.739, 9.389, 1.188], [8.22, 4.289, 6.671], [7.054, 9.507, 8.443], [7.146, 6.048, 4.169], [5.363, 1.188, 9.345], [10.024, 0.186, 4.721], [0.445, 4.522, 1.024], [6.874, 1.925, 6.743], [4.718, 6.937, 4.297], [3.243, 5.411, 1.037], [2.138, 0.897, 6.923], [2.138, 5.588, 5.481], [8.873, 2.534, 4.962], [9.61, 6.841, 5.032], [6.491, 3.561, 4.697], [3.822, 8.289, 0.271], [8.384, 3.178, 9.504], [1.868, 3.906, 3.021], [4.486, 4.293, 3.455], [0.31, 9.637, 1.871], [2.786, 9.094, 3.256], [1.55, 8.62, 5.803], [1.574, 7.647, 9.052], [6.391, 2.8, 1.312], [8.038, 7.099, 8.11], [8.657, 7.533, 2.795], [2.267, 10.198, 9.724], [4.613, 9.69, 5.209], [7.839, 5.682, 0.646], [7.281, 8.6, 5.925], [1.431, 2.721, 9.049], [3.339, 5.391, 8.04], [3.703, 2.675, 1.0], [9.521, 4.983, 3.253], [3.576, 1.564, 3.992], [9.566, 1.948, 2.533], [9.995, 1.218, 7.379], [5.466, 4.034, 8.918], [3.738, 8.839, 7.923], [1.147, 3.285, 6.474]], "Si": [[7.869, 8.538, 7.394], [9.327, 9.492, 0.788], [9.023, 1.27, 3.93], [1.173, 2.084, 7.572], [0.832, 5.089, 2.499], [8.678, 6.299, 3.86], [2.788, 8.742, 9.277], [3.857, 10.158, 3.821], [7.58, 3.056, 5.809], [4.522, 4.387, 7.583]], "Y": [[1.268, 1.366, 0.726], [2.839, 3.522, 5.087], [8.098, 1.316, 8.516], [4.472, 0.697, 7.225], [8.499, 3.643, 1.367], [3.314, 7.325, 6.128], [5.745, 2.082, 3.218], [0.676, 8.451, 3.732], [0.119, 5.199, 6.29], [3.8, 7.19, 2.2], [5.682, 9.516, 0.358], [1.802, 5.118, 9.529], [7.654, 5.049, 8.708], [6.513, 8.637, 3.953]]}}, "structure_relaxed_by_dft": {"cubic_cell_side_angstrom": 10.206, "positions_angstrom": {"Al": [[5.185, 2.723, 0.005], [3.423, 4.025, 2.075], [0.559, 9.978, 6.425], [9.97, 7.527, 8.707], [7.771, 7.351, 1.211], [5.618, 5.27, 4.598]], "O": [[9.567, 0.563, 10.035], [7.515, 0.672, 3.751], [6.035, 7.621, 1.695], [9.344, 7.972, 0.121], [10.204, 5.781, 8.359], [5.259, 5.245, 6.392], [9.553, 8.875, 7.475], [4.04, 2.963, 6.925], [5.079, 10.106, 2.67], [1.41, 6.572, 2.644], [7.734, 9.391, 1.179], [8.223, 4.288, 6.672], [7.021, 9.529, 8.401], [7.15, 6.037, 4.14], [5.369, 1.201, 9.348], [10.032, 0.172, 4.716], [0.446, 4.507, 1.007], [6.884, 1.929, 6.742], [4.722, 6.924, 4.302], [3.27, 5.393, 1.031], [2.147, 0.897, 6.924], [2.156, 5.579, 5.476], [8.898, 2.525, 4.978], [9.618, 6.84, 5.014], [6.522, 3.554, 4.691], [3.799, 8.31, 0.288], [8.362, 3.209, 9.51], [1.869, 3.919, 3.016], [4.484, 4.262, 3.477], [0.296, 9.648, 1.877], [2.797, 9.053, 3.283], [1.553, 8.612, 5.816], [1.584, 7.675, 9.042], [6.384, 2.799, 1.326], [8.012, 7.116, 8.151], [8.65, 7.552, 2.793], [2.251, 0.021, 9.741], [4.622, 9.674, 5.211], [7.811, 5.683, 0.638], [7.313, 8.571, 5.911], [1.43, 2.728, 9.038], [3.337, 5.374, 8.035], [3.689, 2.661, 1.017], [9.516, 4.993, 3.223], [3.56, 1.53, 3.993], [9.573, 1.949, 2.531], [9.999, 1.225, 7.368], [5.456, 4.028, 8.919], [3.752, 8.874, 7.956], [1.139, 3.289, 6.479]], "Si": [[7.862, 8.537, 7.395], [9.322, 9.499, 0.792], [9.041, 1.27, 3.932], [1.18, 2.08, 7.562], [0.829, 5.082, 2.477], [8.681, 6.303, 3.841], [2.782, 8.775, 9.291], [3.857, 10.136, 3.829], [7.601, 3.052, 5.813], [4.525, 4.382, 7.579]], "Y": [[1.242, 1.394, 0.74], [2.801, 3.507, 5.086], [8.101, 1.326, 8.513], [4.509, 0.7, 7.224], [8.48, 3.666, 1.368], [3.331, 7.308, 6.138], [5.745, 2.07, 3.233], [0.673, 8.439, 3.74], [0.108, 5.203, 6.285], [3.799, 7.173, 2.188], [5.674, 9.507, 0.354], [1.798, 5.119, 9.519], [7.598, 5.052, 8.699], [6.518, 8.633, 3.947]]}}, "run_times": ["a learned potential's quench at 7 K/ps in LAMMPS, 4 melts to a run, 4 runs (397 to 400 atoms): 3,165 to 3,551 s each on 4 vCPUs (AMD EPYC).", "a learned potential's quench of 6 small cells in LAMMPS (80 atoms): 205 s on 4 vCPUs (AMD EPYC).", "r²SCAN relaxation, 6 runs (80 atoms): 21 to 64 s each on 16 vCPUs (AMD EPYC).", "r²SCAN single point, 6 runs (80 atoms): 6 to 15 s each on 16 vCPUs (AMD EPYC, Intel Xeon).", "HSE06 single point, 6 runs (80 atoms): 12 to 57 s each on 16 vCPUs (AMD EPYC, Intel Xeon)."]}